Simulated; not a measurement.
{"formula": "GaAlP2", "space_group": "R3m", "property": "orbital make-up of the electronic states", "method": {"name": "r²SCAN, with Löwdin's projections of the states", "program": "our DFT code", "known_error": "In our tests on 61 crystals, our DFT code and VASP agreed within 0.05 eV on a centre and 1 point on a share nine times in ten, but another choice of orbitals often changes a share by 10 to 60% of itself, and typically moves a centre by 0.1 eV, or by 0.3 for an early metal's d and 0.7 for a metal's p."}, "notes": ["Our DFT code projects the states on free atoms' orbitals, made orthogonal by Löwdin's method, and our own script averages over energy, so counts and shares are approximate.", "A shell's centre is the mean energy of the middle 80% of its filled states, over all its element's atoms, and its marks are the means around their 10% and 90% points. Its count includes its share of the bonds, so a formally empty shell has one too.", "Energies are from the valence-band top, and states are counted down to −17 eV. A shell may have gaps between its marks, so its centre is a mean and needn't be a level. Weight in a distant band can pull a mark far out, and the centre too.", "The shares of the highest filled and the lowest empty state are means over any states that are degenerate with them. Those within 0.3 eV can differ, since a flatter band nearby can outweigh that state.", "The rest of the states lies in shells that aren't named, such as most elements' outer s, or in no orbital, as between the atoms.", "The remaining notes are on the crystal's structure and ground state.", "The gap in r²SCAN is typically 20 to 30% too narrow, by our tests."], "values": {"filled_shells": {"Ga 4s": {"electrons_per_atom": 1.0, "centre_eV": -6.96, "lower_mark_eV": -11.5, "upper_mark_eV": -3.6}, "Ga 4p": {"electrons_per_atom": 1.9, "centre_eV": null, "lower_mark_eV": null, "upper_mark_eV": -1.2}, "Al 3p": {"electrons_per_atom": 1.7, "centre_eV": null, "lower_mark_eV": null, "upper_mark_eV": -1.3}, "P 3p": {"electrons_per_atom": 3.9, "centre_eV": -2.73, "lower_mark_eV": -5.7, "upper_mark_eV": -0.9}}, "shares_within_0.3_eV_of_the_valence_band_top_percent": {"P 3p": 85, "Ga 4p": 8, "Al 3p": 4, "the rest": 3}, "shares_within_0.3_eV_of_the_conduction_band_bottom_percent": {"Al 3p": 28, "Ga 4p": 22, "Ga 4s": 9, "P 3p": 9, "the rest": 33}, "shares_of_the_highest_filled_state_percent": {"P 3p": 88, "Ga 4p": 8, "Al 3p": 2, "the rest": 3}, "shares_of_the_lowest_empty_state_percent": {"Al 3p": 31, "Ga 4p": 23, "Ga 4s": 7, "P 3p": 5, "the rest": 34}}, "structure": {"cell": {"a": 3.866, "c": 18.936}, "sites": [["Ga", "3a", 0, 0, 0], ["Al", "3a", 0, 0, 0.4997], ["P", "3a", 0, 0, 0.125], ["P", "3a", 0, 0, 0.6249]], "relaxed_in": "r²SCAN", "starting_structure": "a guess, made by putting other elements into another crystal's structure, and relaxing or resizing it with learned potentials"}, "ground_state": {"method": "r²SCAN", "program": "our DFT code", "energy_above_hull_meV_per_atom": 3, "magnetic_order": "none"}, "notes_on_the_results": {"notes": ["Part of Ga 4p lies far down, among the s bands, which pull its lower mark down to −10.7 eV, and can pull its centre too, which comes out at −4.43 eV, so neither is given as a value.", "Part of Al 3p lies far down, among the s bands, which pull its lower mark down to −10.8 eV, and can pull its centre too, which comes out at −4.63 eV, so neither is given as a value."]}, "run_times": {"this_property": ["Our DFT code, r²SCAN single point with density of states (4 atoms, 8×8×8 k-mesh, 17×17×17 k-mesh for the density of states): 26 s on 4 vCPUs (AMD EPYC)."]}}